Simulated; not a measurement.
{"material": "ZrO2 with Si on 12.5% of the cation sites, as a (001) film at -2% biaxial strain", "wanted": "its permittivity, stiffness and piezoelectric constants", "method": "Plane-wave PAW r²SCAN+rVV10 relaxations, in a cell of 96 sites, from starts that the learned potential PET-MAD proposed.", "no_result": "No stress-free polar phase was found for this composition, so there was no plane from which to strain a film.", "run_times": ["one phase's search with PET-MAD, and its r²SCAN+rVV10 relaxations, 3 runs (96 atoms): 681 to 745 s each on 4 vCPUs (AMD EPYC).", "one phase's search with PET-MAD, and its r²SCAN+rVV10 relaxations, 3 runs (96 atoms): 325 to 881 s each on 8 vCPUs (AMD EPYC)."]}